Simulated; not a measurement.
{"reaction": "NbH3Cp2 + HCOOH → NbH2(HCOO)Cp2 + H2", "what": "Protolysis in the gas: the HCOO of HCOOH takes the place of H on Nb, and that leaves with its H.", "abbreviations": {"Cp": "cyclopentadienyl, C5H5", "HCOO": "formate"}, "about": "One reaction of two uncharged molecules in the gas. The first is a precursor for atomic layer or chemical vapour deposition, a fragment of one or the product of its earlier exchanges, and the other a co-reactant, etchant, by-product or radical that it may meet. Such reactions run where doses overlap, and are only analogues of those on a surface. The reaction was listed by rule, so the same pair may react faster in another way, and its molecules may never have been made. Each is taken as a monomer, though some, such as BH3 and many of Al's, dimerise. Formulas show which atoms are joined, and no multiple bonds.", "method": {"program": "PySCF 2.15.1, in Gaussian basis sets with density fitting. Elements beyond Kr have scalar-relativistic core potentials, and lighter ones no relativity.", "search": "The learned potential OrbMol-v2 searched each molecule's shapes, conformers and spins. It sought the path from random guesses with the bonds half made, and by drawing the free molecules together, and followed each saddle down on both sides. Isomers of one complex are taken to interconvert freely.", "structures": "The lowest few forms of each molecule and the lowest path's saddles were relaxed in ωB97X-D3(BJ), in def2-TZVP with def2-SVP on C and H. So were that path's intermediates, and the reactants' complex and the deepest one where the potential binds them by over 34 kJ/mol, in one whole spin. That functional also gave the harmonic vibrations (by finite differences), the dipoles, the Mayer bond orders and the Hirshfeld charges, whose free atoms are spherical, spin-restricted Hartree–Fock ones.", "energies": "Single points on those structures in def2-TZVPD, with no counterpoise correction. ωB97M-V is the main method, and each molecule has the spin that is lowest in it. Open shells are unrestricted, and so is a singlet saddle, pair's complex or molecule with a partly filled d shell, where ωB97X-D3(BJ) finds that lower. Those states were tested for stability only in that functional, from which the others start. The d⁰ molecules of Cr, Ru and Os were tested too, unless a doubt says otherwise, but are taken as open shells only where all four functionals prefer that by 8 kJ/mol or more, since exact exchange favours it. Other singlet molecules are restricted and untested. r²SCAN has no exact exchange, and usually puts barriers too low. Spin–orbit coupling is left out, but for the levels of free O, OH and halogen atoms, which are from separate first-order PBE0 runs in our DFT code.", "thermal_terms": "Ideal gases at 1 bar, of rigid rotors with unscaled harmonic vibrations, each in one conformer. The entropy of modes under about 100 cm⁻¹ is damped by Grimme's formula. All the methods share these terms.", "rates": "Transition-state theory from the free reactants over each saddle, with Eckart's tunnelling. That is in series with their meeting, as hard spheres 5 Å across, and with the products' parting, by detailed balance with such a meeting (or for a single product, with its falling apart at kT/h). They're forward rates, in the limit of high pressure, with any complex in a steady state. An error of 10 kJ/mol changes one eightfold at 300 °C. The shared entropies' error can be tenfold too, and isn't in the spread."}, "known_errors": ["Against measurements on small molecules, ωB97M-V missed three of our five marks. Its reaction enthalpies are off by 7 kJ/mol on average (8%) in 27 cases with no transition metal, which passed, and by 20 (24%) in 14 with one, which missed. Its 16 rates of abstraction are off threefold on average, which passed. Its 12 other rates are off twentyfold, and their changes between like cases by 106%, which missed. The worst are its only two of transition metals: Ti(NMe2)4 with NH3 is ten million times too slow, for no known reason, and Fe(CO)4 with H2, which changes spin, 20,000 times too fast. Its 20 activation energies are off by 7 kJ/mol (42%), which missed. In that order CCSD(T), which lacks that Ti case, is off by 6%, 16%, elevenfold, eightfold and 21%. Four more cases have no calculated rate. Nearly all the rates are of silanes and germanes, and none is of Mo, W, Ru, Rh or Ir, nor of an exchange between centres, a silylation, an addition to an oxo or a transfer of O.", "In 47 random cases with a rate, most of them small, a separate search from other random starts gave one over ten times higher in 1 (2%), by 300,000 times, and over ten times lower in 2.", "DFT refines only the potential's lowest saddle for a stage, unless that fails. "], "molecules": {"NbH3Cp2": {"spin": "singlet", "reacting_bonds": ["Nb–H 1.74 Å, order 0.85"], "charges_e": ["Nb +0.41"], "dipole_D": 2.47, "symmetry_number": 2}, "HCOOH": {"spin": "singlet", "reacting_bonds": ["H–O 0.97 Å, order 0.95"], "dipole_D": 1.52, "symmetry_number": 1}, "NbH2(HCOO)Cp2": {"spin": "singlet", "reacting_bonds": ["Nb–O 2.16 Å, order 0.55; summed over that group's 2 donor atoms, 0.65"], "charges_e": ["Nb +0.56"], "dipole_D": 3.92, "symmetry_number": 1}, "H2": {"spin": "singlet", "reacting_bonds": ["H–H 0.76 Å, order 1.00"], "dipole_D": 0.0, "symmetry_number": 2}}, "reaction_enthalpy_at_298_K_kJ_mol": {"ωB97M-V": -43.7, "PW6B95-D3(BJ)": -48.7, "PBE0-D3(BJ)": -34.0, "r²SCAN-D4": -51.5, "range": "17.5 kJ/mol, 39% of their mean size", "signs": "agree"}, "of_which_zero_point_kJ_mol": -17.1, "reaction_entropy_at_298_K_J_mol_K": -52.0, "ωB97M-V_reaction_free_energy_at_1_bar_kJ_mol": {"100 °C": -24.1, "200 °C": -19.1, "300 °C": -14.5, "400 °C": -10.1}, "paths": [{"whole_spin": "singlet", "tries": 208, "path": "The lowest found. A lower one may exist.", "stages": [{"saddle_between": "the reactants' complex and the products' complex, by descents on the potential, whose saddle is like this one", "imaginary_mode_cm-1": "417i", "enthalpy_over_the_free_reactants_at_298_K_kJ_mol": {"ωB97M-V": 89.4, "PW6B95-D3(BJ)": 81.3, "PBE0-D3(BJ)": 91.1, "r²SCAN-D4": 80.8, "range": "10.3 kJ/mol, 12% of their mean size", "signs": "agree"}, "of_which_zero_point_kJ_mol": -8.2, "entropy_at_298_K_J_mol_K": -157.2, "parting": ["Nb–H 2.46 Å, order 0.19", "H–O 1.91 Å, order 0.00"], "forming": ["Nb–O 2.70 Å, order 0.23; summed over that group's 2 donor atoms, 0.26", "H–H 0.78 Å, order 0.82"], "other_bonds_between_the_two": ["Nb–H 2.56 Å, order 0.15"], "charge_on_the_first_reactants_atoms_e": 0.53, "structure_Å": "Nb 0.00 0.00 0.00; C 0.03 -2.34 0.24; H 0.79 -2.84 0.84; C -1.23 -1.88 0.73; H -1.61 -1.99 1.74; C -1.93 -1.31 -0.38; H -2.93 -0.88 -0.34; C -1.12 -1.48 -1.54; H -1.35 -1.10 -2.53; C 0.08 -2.10 -1.16; H 0.94 -2.26 -1.82; C 1.81 1.58 -0.24; H 1.82 2.20 -1.13; C 1.10 1.85 0.96; H 0.58 2.77 1.21; C 1.29 0.73 1.83; H 0.95 0.66 2.87; C 2.05 -0.24 1.13; H 2.38 -1.20 1.52; C 2.38 0.29 -0.16; H 2.88 -0.23 -0.98; H -1.31 1.73 -1.17; H -0.72 0.05 1.52; H -1.30 1.00 0.57; O 2.23 -0.86 -3.04; C 1.42 0.04 -3.33; H 1.45 0.45 -4.38; O 0.54 0.57 -2.58; H -0.88 1.59 -1.80"}], "lowest_complexes_found": [{"what": "the reactants' complex", "enthalpy_over_the_free_reactants_at_298_K_kJ_mol": {"ωB97M-V": -36.5, "PW6B95-D3(BJ)": -36.7, "PBE0-D3(BJ)": -39.2, "r²SCAN-D4": -38.7, "range": "2.7 kJ/mol, 7% of their mean size", "signs": "agree"}, "entropy_at_298_K_J_mol_K": -152.1, "parting": ["Nb–H 1.74 Å, order 0.81", "H–O 1.00 Å, order 0.86"], "forming": ["Nb–O 3.95 Å, order 0.00", "H–H 1.55 Å, order 0.10"], "charge_on_the_first_reactants_atoms_e": 0.06}]}], "rates": {"°C": [100, 200, 300, 400], "log10_rate_constant_cm3_per_molecule_and_s": {"ωB97M-V": [-27.1, -24.3, -22.4, -21.0], "PW6B95-D3(BJ)": [-26.0, -23.4, -21.7, -20.4], "PBE0-D3(BJ)": [-27.4, -24.5, -22.6, -21.2], "r²SCAN-D4": [-25.9, -23.3, -21.6, -20.4], "range": [1.5, 1.2, 1.0, 0.8]}, "ωB97M-V_log10_chance_per_collision": [-17.7, -14.9, -13.1, -11.7], "ωB97M-V_limited_at_300_°C_by": "a saddle", "ωB97M-V_tunnelling_factor_at_the_highest_saddle": [1.1, 1.1, 1.0, 1.0]}, "run_times": ["search over shapes, conformers and spins, with the learned potential OrbMol-v2, 3 runs (2 to 24 atoms): 12 to 170 s each on 4 vCPUs (AMD EPYC, Intel Xeon).", "ωB97X-D3(BJ) relaxations and vibrations, and single points in four functionals, in PySCF (24 atoms): 2,038 s on 8 vCPUs (AMD EPYC).", "ωB97X-D3(BJ) relaxations and vibrations, and single points in four functionals, in PySCF, 2 runs (2 to 5 atoms): 8 to 63 s each on 4 vCPUs (AMD EPYC).", "search over shapes, conformers and spins, with the learned potential OrbMol-v2 (27 atoms): 250 s on 16 vCPUs (AMD EPYC).", "ωB97X-D3(BJ) relaxations and vibrations, and single points in four functionals, in PySCF (27 atoms): 3,450 s on 16 vCPUs (AMD EPYC).", "search for a reaction's path, with the learned potential OrbMol-v2, 2 runs (29 atoms): 1,784 to 1,797 s each on 16 vCPUs (AMD EPYC).", "ωB97X-D3(BJ) saddle search and vibrations, and single points in four functionals, in PySCF (29 atoms): 3,294 s on 16 vCPUs (Intel Xeon).", "ωB97X-D3(BJ) relaxation of a complex, its vibrations, and single points in four functionals, in PySCF (29 atoms): 4,068 s on 16 vCPUs (AMD EPYC)."]}